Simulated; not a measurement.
{"material": "Fm-3m NdTe(100) on Fm-3m CdO(100)", "family": "metals on semiconductors and insulators", "design": {"substrate": "CdO", "film": "NdTe", "fit": 1}, "method": "One abrupt interface between two stoichiometric slabs in vacuum, at 0 K, with the film strained to the substrate. Indices are on the axes of each space group's standard setting. Each crystal was relaxed beforehand in r²SCAN+rVV10 in VASP. The learned potential PET-MAD ranked its faces and endings, and with D3 chose the arrangement, and but for magnetic metals and some other magnets set the film's thinning and inner displacements and each slab's far face, which DFT holds as they are. r²SCAN+rVV10 in our DFT code (PAW, 480 eV, dipole correction) relaxed up to 6 Å on each side of the interface, and the same atoms of each slab alone, for up to three pairs of endings. The values are those of the pair with the highest work of separation less the cost of its two cuts, which is the potential's less what the bare slabs gain in DFT. Band edges are those of the unstrained bulk crystals in HSE06, plus any spin–orbit shift from r²SCAN in VASP, lined up by the atoms' potentials in each slab's middle, and followed to the interface along any field there.", "check_against_measurements": {"summary": "The barriers were compared with published measurements on 249 pairs, whatever face was measured and with a pair's two barriers related by its measured gap, and were 0.45 eV off for electrons and 0.53 for holes (root mean square), with the largest misses on wide gaps. Their differences between two substrates under one metal beat predicting none, though for electrons only narrowly without the gaps of over 5 eV, but those between two metals on one substrate didn't: they were 0.44 eV off against 0.38, though 70% of those measured at 0.2 eV or more had the right sign. The works were compared with those of 62 pairs, mostly from liquid drops on ceramics or glass and then raised by 28% (the median by which the solid metals' calculated surface energies exceed their liquids' measured surface tensions), and were 0.76 J/m² too high on average, most of all on nitrides, SiC and diamond, and their differences were worse than predicting none (1.04 against 0.54 J/m²). The dipole is unchecked. Where two metals' barriers were calculated to differ by 0.65 eV or more, the measured difference was typically a third of that, so a ranking of metals is the calculation's, and may not hold in real contacts. The 25 electron barriers that were calculated at 0.6 eV or less, with 1.5 eV or more for holes, were 0.5 eV too low on average. About a fifth of the library was added after this comparison: most of its magnets, ordered alloys and semimetals, every crystal of over 24 atoms, and those with Pr, Nd or a noble gas. Eleven electron barriers with those metals, seven of them Cr's, were then 0.77 eV off, or 0.43 without Cr on BN, which was 2.2 eV too low. Three more were stopped unfinished.", "properties": {"electron barrier": {"bar": "missed, with an error in a change of substrate of 0.63 eV, against a bar of 0.40 and 1.31 for predicting no change", "least_change_taken_as_resolved": "0.65 eV"}, "hole barrier": {"bar": "missed, with an error in a change of substrate of 0.80 eV, against a bar of 0.40 and 1.71 for predicting no change", "least_change_taken_as_resolved": "0.8 eV"}}, "failed": {"a barrier's change between two metals on one substrate": "an error of 0.44 eV, against a bar of 0.40 and 0.38 for predicting no change", "work of separation": "an error in a change of 1.04 J/m², against a bar of 0.45 and 0.54 for predicting no change"}}, "known_limit": "Against measurements of liquid metals on crystals with a gap, this method's works of separation did worse than predicting no change. They are those of ideal, clean faces, and can be many times the measured ones, above all on diamond, SiC and nitrides. Our DFT code often warns that a k-mesh, which is shifted off Γ, lacks the crystal's symmetry. For 107 bulk crystals with that warning, the HSE06 gaps were within 0.1 eV of VASP's. Its effect on the slabs is untested.", "warnings": ["The 4f electrons of Nd are held in the core, as for a trivalent atom, by pslibrary's PAW files with an added f projector that was set by agreement with VASP.", "Nothing tests how far the two crystals would react in time, or whether this interface could be grown. Other faces, endings or oxygen contents can give very different values."], "caution": "Some of these results are doubtful; see the notes after them.", "substrate": {"formula": "CdO", "space_group": "Fm-3m", "lattice_lengths_A": [4.706, 4.706, 4.706], "face": "(100)", "cells_in_the_ending": 1, "outer_planes_before_relaxing": "CdO, CdO at 2.4 Å", "on_the_relaxed_bare_face": "each element's outermost atom lies at a depth of 0.0 Å for O and 0.0 Å for Cd", "hse06_gap_eV": 0.88, "r2scan_rvv10_gap_without_spin_orbit_coupling_eV": 0.06, "spin_orbit_coupling_included": true, "bare_ionisation_energy_eV": 5.72, "bare_electron_affinity_eV": 4.84}, "film": {"formula": "NdTe", "space_group": "Fm-3m", "lattice_lengths_A": [6.339, 6.339, 6.339], "face": "(100)", "cells_in_the_ending": 1, "outer_planes_before_relaxing": "NdTe, NdTe at 3.2 Å", "on_the_relaxed_bare_face": "each element's outermost atom lies at a depth of 0.0 Å for Te and 0.4 Å for Nd", "note": "The lattice lengths are the unstrained crystal's, and the bare levels the strained film's.", "bare_work_function_eV": 2.89}, "fit": "1 cell of NdTe(100) on 2 of CdO(100), with [01-1] along [001], in 22.1 Å² and 48 atoms; the film is strained by +5.0% and +5.0% in the plane and −1.4% along its normal", "values": {"electron_barrier_eV": -1.36, "hole_barrier_eV": 2.23, "work_of_separation_J_per_m2": 1.65, "shortest_distance_across_A": 2.22, "interface_dipole_eV": -0.59}, "standard_errors": {"electron_barrier_eV": 1.36, "hole_barrier_eV": 1.36, "interface_dipole_eV": 1.36}, "definitions": {"electron_barrier_eV": "The substrate's conduction edge less the Fermi level.", "hole_barrier_eV": "The Fermi level less the substrate's valence edge.", "work_of_separation_J_per_m2": "The energy to part the interface into two relaxed slabs, with the film still strained.", "shortest_distance_across_A": "The shortest distance between an atom of the substrate and one of the film.", "interface_dipole_eV": "How far joining raises the film's levels against the substrate's, from where a common vacuum level puts them.", "standard_errors": "Rough allowances for tied endings, a field in a slab, charge in r²SCAN's bands or a semimetal's gap on the k-mesh. They aren't statistical, and leave out the method's own error."}, "search": ["the learned potential PET-MAD, with D3's dispersion, relaxed 32 placings, and has a work of separation of 1.61 J/m² for this one", "CdO ends, before relaxing and in one cell of its face, in CdO, CdO at 2.4 Å", "NdTe ends, before relaxing and in one cell of its face, in NdTe, NdTe at 3.2 Å", "the potential has no spin, and was given La in place of Nd"], "other_endings": [], "bonding": "shortest distance across 2.22 Å (Nd–O, the film's atom first); contacts within 1.17 times their covalent radii and 0.7 Å of both atoms' shortest: Nd–O 4.5 per nm² at 2.22 Å", "structure": {"cell_A": [[3.327, 3.327, 0.0], [-3.327, 3.327, 0.0], [0.0, 0.0, 48.0]], "symbols": "Cd O Cd O Cd O Cd O Cd O Cd O Cd O Cd O Cd O Cd O Cd O Cd O Cd O Cd O Cd O Cd O Cd O Cd O Cd O Cd O Nd Te Nd Te Nd Te Nd Te", "substrate_atoms": 40, "positions_from_the_learned_potential_A": [[-1.66, 4.99, 6.98], [-0.0, 6.65, 6.97], [3.32, 3.33, 9.3], [1.66, 1.66, 9.31], [1.66, 1.66, 11.64], [0.0, 0.0, 11.64], [0.0, 0.0, 13.99], [1.66, 1.66, 13.99], [1.66, 1.66, 16.35], [0.0, 0.0, 16.35], [0.0, 0.0, 18.7], [1.66, 1.66, 18.7], [1.66, 1.66, 21.05], [0.0, 0.0, 21.05], [0.0, 0.0, 23.4], [1.66, 1.66, 23.4], [-1.66, 4.99, 25.66], [0.0, 0.0, 25.86], [0.0, 6.65, 28.12], [1.66, 1.67, 28.81], [1.66, 4.99, 6.98], [-0.0, 3.33, 6.97], [-0.0, 3.33, 9.3], [1.66, 4.99, 9.31], [1.66, 4.99, 11.64], [0.0, 3.33, 11.64], [0.0, 3.33, 13.99], [1.66, 4.99, 13.99], [1.66, 4.99, 16.35], [0.0, 3.33, 16.35], [0.0, 3.33, 18.7], [1.66, 4.99, 18.7], [1.66, 4.99, 21.05], [0.0, 3.33, 21.05], [0.0, 3.33, 23.4], [1.66, 4.99, 23.4], [-1.66, 1.66, 25.71], [0.0, 3.33, 25.86], [-0.0, 3.33, 28.12], [1.66, 4.99, 28.03], [-1.69, 1.71, 40.66], [1.64, 1.71, 41.03], [1.64, 1.72, 37.73], [-1.68, 1.72, 37.6], [-1.68, 1.68, 34.53], [1.65, 1.68, 34.39], [1.66, 1.66, 31.03], [-1.66, 1.67, 31.27]], "relaxed_positions_A": [[-1.66, 4.99, 6.98], [-0.0, 6.65, 6.97], [3.32, 3.33, 9.3], [1.66, 1.66, 9.31], [1.66, 1.66, 11.64], [0.0, 0.0, 11.64], [0.0, 0.0, 13.99], [1.66, 1.66, 13.99], [1.66, 1.66, 16.35], [0.0, 0.0, 16.35], [0.0, 0.0, 18.7], [1.66, 1.66, 18.7], [1.66, 1.66, 21.05], [0.0, 0.0, 21.05], [0.0, 0.0, 23.4], [1.66, 1.66, 23.4], [-1.66, 4.99, 25.69], [-0.0, 0.0, 25.84], [-0.0, 6.66, 28.13], [1.66, 1.67, 28.79], [1.66, 4.99, 6.98], [-0.0, 3.33, 6.97], [-0.0, 3.33, 9.3], [1.66, 4.99, 9.31], [1.66, 4.99, 11.64], [0.0, 3.33, 11.64], [0.0, 3.33, 13.99], [1.66, 4.99, 13.99], [1.66, 4.99, 16.35], [0.0, 3.33, 16.35], [0.0, 3.33, 18.7], [1.66, 4.99, 18.7], [1.66, 4.99, 21.05], [0.0, 3.33, 21.05], [0.0, 3.33, 23.4], [1.66, 4.99, 23.4], [-1.66, 1.66, 25.73], [-0.0, 3.33, 25.84], [-0.0, 3.33, 28.13], [1.66, 4.99, 28.0], [-1.68, 1.68, 40.52], [1.65, 1.68, 40.9], [1.65, 1.68, 37.59], [-1.67, 1.68, 37.47], [-1.67, 1.68, 34.43], [1.66, 1.68, 34.35], [1.66, 1.67, 31.02], [-1.67, 1.67, 31.25]], "largest_force_eV_per_A": 0.013}, "notes_on_the_results": {"warnings": ["r²SCAN all but closes CdO's gap, so its edges are less sure.", "The Fermi level has reached r²SCAN's own conduction band, whose carriers hold it back, so the barriers are less sure. The edges are read just behind the relaxed atoms.", "A negative barrier's size isn't reliable, since the edges were corrected after the charge had settled, and the k-mesh misses the band's extremum. It means that there is little or no barrier, and that the other is about the gap."]}, "run_times": ["structure search with the learned potential PET-MAD and D3 (48 atoms): 116 s on 16 vCPUs (AMD EPYC).", "r²SCAN+rVV10 potentials and edges of a bulk crystal in our DFT code (2 atoms): 6 s on 16 vCPUs (AMD EPYC).", "HSE06 band edges of a bulk crystal in our DFT code (2 atoms): 5 s on 16 vCPUs (AMD EPYC).", "r²SCAN+rVV10 relaxation of a slab in our DFT code, 3 runs (8 to 48 atoms): 23 to 116 s each on 16 vCPUs (AMD EPYC).", "r²SCAN+rVV10 single point of a slab in our DFT code, 3 runs (8 to 48 atoms): 8 to 94 s each on 16 vCPUs (AMD EPYC)."]}